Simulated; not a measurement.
{"formula": "Y2NiAg3", "space_group": "Pmm2", "property": "Bader charges", "method": {"name": "r²SCAN, with Bader's analysis of the density", "program": "our DFT code", "known_error": "In our tests on over 100 crystals, our DFT code's and VASP's mean charges of an element differed by 0.01 e in the median, and by about 0.3 e at most, in perchlorates, where our DFT code's match a calculation with all the electrons."}, "notes": ["Sites are numbered by element in the order of the structure's list, and are given only where an element's atoms differ by 0.05 e or more.", "A Bader charge is not an oxidation state: in a salt it's usually smaller, and in an alloy it also counts how the atoms share the space.", "Our own script averages the atoms' charges, and gives any maximum of the density on a bond between two like atoms of a non-metal or metalloid to those atoms.", "Electrons between the atoms, as in an electride, count as an atom's unless the density has a maximum there."], "values": {"mean_charges_e": {"Y": 1.67, "Ni": -0.86, "Ag": -0.83}, "charges_of_unlike_sites_e": {"Ag1": -0.76, "Ag2": -0.98, "Ag3": -0.74}, "mean_basin_volumes_Å3": {"Y": 16.4, "Ni": 19.6, "Ag": 24.4}}, "structure": {"cell": {"a": 3.48, "b": 4.58, "c": 7.87}, "sites": [["Y", "1a", 0, 0, 0], ["Y", "1b", 0, 0.5, 0.4456], ["Ni", "1c", 0.5, 0, 0.2925], ["Ag", "1c", 0.5, 0, 0.619], ["Ag", "1d", 0.5, 0.5, 0.1393], ["Ag", "1d", 0.5, 0.5, 0.7979]], "relaxed_in": "r²SCAN", "starting_structure": "a guess, made by putting other elements into a known structure and scaling its cell"}, "ground_state": {"method": "r²SCAN", "program": "our DFT code", "energy_above_hull_meV_per_atom": 112, "magnetic_order": "none"}, "run_times": {"this_property": ["Our DFT code, r²SCAN single point with Bader charges (6 atoms, 720 k-points): 47 s on 4 vCPUs (AMD EPYC)."]}}